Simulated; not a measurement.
{"film": "amorphous InGaZnO₄ of low density (5.24 g/cm³)", "defect": "one added F", "series": "Added F atoms in amorphous InGaZnO₄ of low density (5.24 g/cm³), from site to site", "method": "Plane-wave PAW DFT in our DFT code, at the one k-point (¼, ¼, ¼) and at the film's own fixed lattice. r²SCAN found the structures, with the middle of a smooth cutoff at 330 eV in the searches and then at 540 eV. HSE06, DD-PBE0 and HISS are single points at those structures, at 510 eV. DD-PBE0 has 1/ε∞ = 0.307 of exact exchange, by the film's calculated ε∞, and HISS is a double range-separated hybrid. An even number of electrons was relaxed without spin, and then tested for a lower magnetic state in r²SCAN, but not in the hybrids. \"HSE06, relaxed\" is no single point, but has each structure converged again in HSE06. At each charge DFT relaxed starting structures about the site. Where a first round of those gave a form of the wanted sort, with an even number of electrons, a learned potential proposed more. The lowest form of that sort was taken, which needn't be the lowest in the cell. Where hops were searched, it then settled, step by step, into any lower minimum that it reaches with its charge kept, either over less than 0.2 eV or, if that minimum is no hop away, by a way no higher than its lowest hop. The film wasn't annealed about it. Only the ion F⁻ was searched, between the film's atoms or in the place of an O that it pushes out. The first starts lay within about 3.5 Å of the chosen O, and were followed wherever they relaxed to. A hop moves the defect by over 1.5 Å, or changes which anions are bonded to each other. It keeps its charge all the way, and in r²SCAN has a barrier back of at least 0.15 eV. Ways on which the charge leaves for a band weren't aimed at, and don't count. A move of under 2.5 Å counts only if the ion both loses a metal and gains one. Changing places with an O was hardly searched. A hop may only cross the void that it's in, and leaving that can take several times as much, so the lowest doesn't show how mobile it is. A hop's barrier is r²SCAN's highest saddle over the start, with no zero-point energy or correction for images. Where it has several, those within 0.1 eV of that one were tested too, and some lower ones, as where its prefactor is large. Its rate adds the waiting time over any of them that lengthens the wait by a quarter or more in some method. An untested one may still be the slowest. A rate is along that one way, and counts no time in any minimum but the start. A hop's end may fall further. A single hop may be undone, so these aren't the activation energies of diffusion. Climbing-image nudged elastic bands (NEBs) ran towards the likeliest neighbouring minima. A saddle was sought at each hump, and any that converged was relaxed down both sides, until saddles, or NEBs with no hump, joined the two ends, or a few rounds had run. The lowest hops found are given, with each sort of end in turn. Rates are from harmonic transition-state theory with quantum modes and no thermal expansion, times Skodje and Truhlar's tunnelling factor for a parabolic barrier. A prefactor is one saddle's rate divided by exp(−barrier/kT), so it includes the zero-point energy, which the barrier leaves out. Every method's rate has r²SCAN's prefactor, in which any other mode within 15 cm⁻¹ of zero counts as 15. The modes are the whole cell's, at the lower cutoff. Structures and charges are r²SCAN's. A way that was still unjoined after a few rounds of NEBs was dropped, unless those put it under every joined hop, in which case more were run. In, Ga and Zn count as bonded to O, F or N within 2.65, 2.35 and 2.5 Å, and to Cl within 0.35 more. Two anions are bonded within 2.1 Å, or 2.3 with Cl. A metal's count of O leaves out an added O₂. Its bond to O is broken or made if it passes that length by 0.15 Å on both sides.", "film's_making": "The film is modelled by 8 cubic, periodic and stoichiometric cells of 168 atoms, with no surface and no hydrogen of their own. A learned potential cooled each from a melt, at 10 K/ps from 1,900 to 700 K, in a swollen box that it then released, which left it less dense, with wider voids. r²SCAN relaxed the cells to zero pressure, though a cube keeps a shear stress of about 1 GPa, and aged them: it put a vacancy (neutral, and +2) or a proton at each O, or a hydride beside each metal atom, relaxed, undid that and relaxed again, and kept any form that was over 0.04 eV lower with no O–O or metal–metal bond. A wider search can still find lower ones. A sputtered or ALD film isn't made so, and its structure may differ.", "known_errors": "At 14 sites of seven such defects in two compositions, r²SCAN's search was repeated with about twice the starts and paths. Two, of F and Cl in an O's place, found lower starts and hadn't ended. Of the others' 14 lowest barriers, eight stayed within 0.05 eV, and six fell, by 3 to 23%, so a lower hop is often missed. Converged again in cells four times as large, in r²SCAN at the lower cutoff, 13 barriers moved by 0.06 eV (root mean square; 4% of their mean), and one of them by about 20%. Another, which moves 26 atoms, didn't converge there. At the same structures, 94 r²SCAN barriers, none of them O₂'s, differed in VASP by 0.05 eV (root mean square; 4% of their mean), and the oxide ion's by 9%. Against the RPA at the same structures, 131 barriers of F, Cl, N₂ and the oxide ion differed by 8% in r²SCAN, 4% in HSE06, 5% in DD-PBE0 and 14% in HISS (root mean squares, over their mean of 1.3 eV). These defects' prefactors weren't tested, and nor was the harmonic approximation.", "lab_check": "We know of no measured barrier or rate that is surely this defect's, so these values are unchecked.", "cell": {"atoms": "In24 Ga24 Zn24 O96", "side_Å": 13.43, "film's_density_g/cm³": 5.24}, "site": "cell 1, site 167, an O that was chosen at random, apart from its cell's others", "charges": [{"charge": "−1", "start": {"it_is": "a fluoride ion", "its_anions": [{"atom": "F", "its_metals_(and_how_many_O_each_has)": "Zn at 1.96 Å (3 O), Zn at 1.98 Å (3 O)", "Bader_charge_e": -0.8}]}, "search": "21 relaxations at neighbouring places, 19 NEBs and 31 saddles, some of which may be the same", "hops": [{"hop": "F moves to another place", "its_move_Å": 3.72, "its_metals": {"kept": "none", "lost": "Zn2", "gained": "InZn"}, "saddles_on_the_way": 2, "film's_change": {"furthest_move": "F by 3.72 Å", "move_over_0.5_Å": "1 F, 1 In and 1 Zn", "bonds_broken": "2 In–O", "bonds_made": "1 Zn–O"}, "saddle": {"its_unstable_mode_moves_most": "F", "its_anions": [{"atom": "F", "its_metals_(and_how_many_O_each_has)": "In at 1.98 Å (3 O)", "Bader_charge_e": -0.75}], "atoms_within_3.5_Å_of_the_moving_F_xyz": "F 0.00 0.00 0.00; In -0.71 -1.79 -0.47; O 0.49 1.47 -2.23; O -1.56 -1.86 1.41; Zn -0.64 2.70 -1.46; Zn -2.54 -0.35 1.91; O 2.56 2.04 0.24; O -2.31 -1.94 -1.68", "imaginary_wavenumber_cm⁻¹": 58}, "end": {"it_is": "a fluoride ion", "its_anions": [{"atom": "F", "its_metals_(and_how_many_O_each_has)": "In at 2.00 Å (3 O), Zn at 2.48 Å (4 O)", "Bader_charge_e": -0.75}]}, "end_over_the_start_eV": {"r²SCAN": 0.32, "HSE06": 0.38, "DD-PBE0": 0.42, "HISS": 0.46, "HSE06, relaxed": 0.36}, "barrier_eV": {"r²SCAN": 0.54, "HSE06": 0.52, "DD-PBE0": 0.57, "HISS": 0.57, "HSE06, relaxed": 0.53}, "barrier's_range_across_methods": {"eV": 0.05, "percent_of_their_mean": 9}, "zero-point_change_eV": -0.01, "rates": {"100 °C": {"prefactor_THz": 4.8, "log10_of_the_rate_per_second": {"r²SCAN": 5.5, "HSE06": 5.6, "DD-PBE0": 5.0, "HISS": 5.0, "HSE06, relaxed": 5.6}, "range_in_decades": 0.7}, "250 °C": {"prefactor_THz": 4.8, "log10_of_the_rate_per_second": {"r²SCAN": 7.5, "HSE06": 7.6, "DD-PBE0": 7.2, "HISS": 7.2, "HSE06, relaxed": 7.6}, "range_in_decades": 0.5}, "400 °C": {"prefactor_THz": 4.8, "log10_of_the_rate_per_second": {"r²SCAN": 8.7, "HSE06": 8.8, "DD-PBE0": 8.4, "HISS": 8.4, "HSE06, relaxed": 8.7}, "range_in_decades": 0.4}}}, {"hop": "F moves to another place", "its_move_Å": 2.71, "its_metals": {"kept": "none", "lost": "Zn2", "gained": "InZn"}, "saddles_on_the_way": 1, "film's_change": {"furthest_move": "F by 2.71 Å", "move_over_0.5_Å": "1 F and 1 Zn", "bonds_made": "1 Zn–O"}, "saddle": {"its_unstable_mode_moves_most": "F", "its_anions": [{"atom": "F", "its_metals_(and_how_many_O_each_has)": "In at 2.17 Å (4 O), Zn at 2.28 Å (4 O)", "Bader_charge_e": -0.8}], "atoms_within_3.5_Å_of_the_moving_F_xyz": "F 0.00 0.00 0.00; In -1.02 1.30 1.41; Zn 1.23 1.73 -0.85; O -0.55 2.53 -0.16; Zn -2.05 -1.59 -0.20; O -2.45 -0.22 1.14; O 2.57 0.33 -1.51; O -1.05 -3.15 -0.55; O -0.17 1.02 3.26; Zn -0.65 1.15 -3.24", "imaginary_wavenumber_cm⁻¹": 103}, "end": {"it_is": "a fluoride ion", "its_anions": [{"atom": "F", "its_metals_(and_how_many_O_each_has)": "Zn at 2.06 Å (4 O), In at 2.11 Å (4 O)", "Bader_charge_e": -0.79}]}, "end_over_the_start_eV": {"r²SCAN": 0.43, "HSE06": 0.46, "DD-PBE0": 0.47, "HISS": 0.52, "HSE06, relaxed": 0.45}, "barrier_eV": {"r²SCAN": 0.63, "HSE06": 0.64, "DD-PBE0": 0.68, "HISS": 0.73, "HSE06, relaxed": 0.65}, "barrier's_range_across_methods": {"eV": 0.11, "percent_of_their_mean": 16}, "zero-point_change_eV": -0.02, "rates": {"100 °C": {"prefactor_THz": 3.7, "log10_of_the_rate_per_second": {"r²SCAN": 4.1, "HSE06": 3.9, "DD-PBE0": 3.4, "HISS": 2.7, "HSE06, relaxed": 3.8}, "range_in_decades": 1.4}, "250 °C": {"prefactor_THz": 3.5, "log10_of_the_rate_per_second": {"r²SCAN": 6.5, "HSE06": 6.4, "DD-PBE0": 6.0, "HISS": 5.5, "HSE06, relaxed": 6.3}, "range_in_decades": 1.0}, "400 °C": {"prefactor_THz": 3.4, "log10_of_the_rate_per_second": {"r²SCAN": 7.8, "HSE06": 7.7, "DD-PBE0": 7.4, "HISS": 7.0, "HSE06, relaxed": 7.7}, "range_in_decades": 0.8}}}], "barriers_of_the_other_hops_that_were_found,_in_r²SCAN_at_the_lower_cutoff_eV": [1.06, 1.09, 1.71, 2.05, 2.38]}], "note_on_the_runs": "A run of rough relaxations has up to four, with the time of all and the steps of the longest.", "run_times": ["rough r²SCAN relaxations of a search, in our DFT code, 6 runs (169 atoms): 155 to 2,135 s each on 4 vCPUs (AMD EPYC, Intel Xeon).", "rough r²SCAN bands, with their saddles and descents, in our DFT code, 19 runs (169 atoms): 389 to 9,112 s each on 4 vCPUs (AMD EPYC, AMD EPYC 9755, Intel Xeon).", "r²SCAN saddle search and single point, in our DFT code, 2 runs (169 atoms): 279 to 340 s each on 8 vCPUs (AMD EPYC, AMD EPYC 9755).", "single points in HSE06, DD-PBE0, HISS, with the search for lower states, in our DFT code, 4 runs (169 atoms): 43 to 50 s each on one H100.", "HSE06 saddle search and single point, in our DFT code, 2 runs (169 atoms): 34 to 43 s each on one H100.", "r²SCAN relaxation and single point, in our DFT code, 2 runs (169 atoms): 173 to 329 s each on 8 vCPUs (AMD EPYC, AMD EPYC 9755).", "HSE06 relaxation and single point, in our DFT code, 2 runs (169 atoms): 22 to 25 s each on one H100.", "the whole cell's rough r²SCAN force constants, by finite differences, in our DFT code, 3 runs (169 atoms): 227 to 258 s each on one H100."]}